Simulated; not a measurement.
{"formula": "Nb12Sn3Te", "space_group": "Pmmm", "property": "orbital make-up of the electronic states", "method": {"name": "r²SCAN, with Löwdin's projections of the states", "program": "our DFT code", "known_error": "In our tests on 61 crystals, our DFT code and VASP agreed within 0.05 eV on a centre and 1 point on a share nine times in ten, but another choice of orbitals often changes a share by 10 to 60% of itself, and typically moves a centre by 0.1 eV, or by 0.3 for an early metal's d and 0.7 for a metal's p."}, "notes": ["Our DFT code projects the states on free atoms' orbitals, made orthogonal by Löwdin's method, and our own script averages over energy, so counts and shares are approximate.", "A shell's centre is the mean energy of the middle 80% of its filled states, over all its element's atoms, and its marks are the means around their 10% and 90% points. Its count includes its share of the bonds, so a formally empty shell has one too.", "Energies are from the Fermi level, and states are counted down to −17 eV. A shell may have gaps between its marks, so its centre is a mean and needn't be a level. Weight in a distant band can pull a mark far out, and the centre too.", "Densities of states are of both spins, and are converged to about 5%, except beside narrow peaks and in dips. Those at the Fermi level are averaged over about 0.1 eV, so beside a steep edge they take in its tail.", "The rest of the states lies in shells that aren't named, such as most elements' outer s, or in no orbital, as between the atoms. Most metals' empty p shells aren't projected on, so their neighbours' counts and shares take in part of that weight.", "These states are calculated without spin–orbit coupling, which would split Sn 5p and Te 5p."], "values": {"filled_shells": {"Nb 4d": {"electrons_per_atom": 4.3, "centre_eV": -1.75, "lower_mark_eV": -4.4, "upper_mark_eV": -0.3}, "Sn 5s": {"electrons_per_atom": 1.2, "centre_eV": -8.29, "lower_mark_eV": -8.8, "upper_mark_eV": -5.7}, "Sn 5p": {"electrons_per_atom": 2.8, "centre_eV": -3.11, "lower_mark_eV": -4.5, "upper_mark_eV": -0.9}, "Te 5s": {"electrons_per_atom": 1.5, "centre_eV": -13.24, "lower_mark_eV": -13.4, "upper_mark_eV": -10.5}, "Te 5p": {"electrons_per_atom": 3.9, "centre_eV": -5.44, "lower_mark_eV": -6.1, "upper_mark_eV": -2.6}}, "states_at_the_fermi_level_per_eV_per_atom": 1.05, "mean_states_per_eV_per_atom_in_ranges_from_the_fermi_level": {"−1.5 to 0 eV": 1.07, "−0.3 to 0 eV": 1.44, "0 to 0.3 eV": 0.51, "0 to 1.5 eV": 0.46}, "shares_at_the_fermi_level_percent": {"Nb 4d": 86, "Sn 5p": 4, "the rest": 8}, "states_at_the_fermi_level_per_eV_per_atom_of_its_element": {"Nb 4d": 1.21, "Sn 5s": 0.028, "Sn 5p": 0.24, "Te 5s": 0.019, "Te 5p": 0.08}}, "structure": {"cell": {"a": 5.304, "b": 5.299, "c": 10.563}, "sites": [["Nb", "2i", 0.2553, 0, 0], ["Nb", "2j", 0.2515, 0, 0.5], ["Nb", "2r", 0, 0.5, 0.1231], ["Nb", "2r", 0, 0.5, 0.3764], ["Nb", "4v", 0.5, 0.2507, 0.2511], ["Sn", "1f", 0.5, 0.5, 0], ["Sn", "2q", 0, 0, 0.2495], ["Te", "1h", 0.5, 0.5, 0.5]], "relaxed_in": "r²SCAN", "starting_structure": "a guess, made by putting other elements into another crystal's structure, and relaxing or resizing it with learned potentials"}, "ground_state": {"method": "r²SCAN", "program": "our DFT code", "energy_above_hull_meV_per_atom": 1, "magnetic_order": "none"}, "notes_on_the_results": {"notes": ["Within 1.5 eV of the Fermi level the density of states, per eV and atom and averaged over about 0.1 eV, is highest (1.50) at −0.15 eV. It stays above half of that from −0.93 to +0.08 eV. Within 1.5 eV of the Fermi level it is lowest (0.28) at +0.35 eV."]}, "run_times": {"this_property": ["Our DFT code, r²SCAN single point with density of states (16 atoms, 196 k-points, 1,183-point k-mesh for the density of states): 88 s on 16 vCPUs (Intel Xeon)."]}}